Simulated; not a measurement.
{"material": "P6₃22 CaTa₄O₁₁(10-12) on P6₃mc GaN(10-10)", "family": "junctions of semiconductors and insulators", "design": {"substrate": "GaN", "film": "CaTa4O11", "fit": 1}, "method": "One abrupt interface between two stoichiometric slabs in vacuum, at 0 K, with the film strained to the substrate. Indices are on the axes of each space group's standard setting. Each crystal was relaxed beforehand in r²SCAN+rVV10 in VASP. The learned potential PET-MAD ranked its faces and endings, and with D3 chose the arrangement, and but for magnetic metals and some other magnets set the film's thinning and inner displacements and each slab's far face, which DFT holds as they are. r²SCAN+rVV10 in our DFT code (PAW, 480 eV, dipole correction) relaxed up to 6 Å on each side of the interface, and the same atoms of each slab alone, for up to three pairs of endings. The values are those of the pair with the highest work of separation less the cost of its two cuts, which is the potential's less what the bare slabs gain in DFT. That pair's bare film is then compared, by its shape, with a table, made once beforehand, of the substrates that this library's calculations relaxed for the same cut of its face. Here the most like of them lies clearly above the lowest in a cell that tiles this one, of those with no more paired anions. So the film is also started from that lowest slab, strained to fit, and relaxed and run in the same way as the search's. It ends 0.29 J/m² lower, so the work of separation, the film's bare levels and the dipole are that film's. The field that carries the film's band edges to the interface in the joined cell is still fitted with the search's own film. Band edges are those of the unstrained bulk crystals in HSE06, plus any spin–orbit shift, lined up by the atoms' potentials in each slab's middle, and followed to the interface along any field there. The spin–orbit shifts of GaN and CaTa₄O₁₁ are from r²SCAN in VASP.", "check_against_measurements": {"summary": "The valence offsets were compared with published measurements on 103 pairs, whatever face was measured, and the conduction offsets on 40, many of them derived from measured gaps. They were 0.91 and 0.93 eV off (root mean square). Half of the valence offsets were within 0.38 eV, but 19 missed by over 1 eV, and the worst by 3.9 eV. Sorted afterwards, those with a face that is said to be made neutral by a partly filled plane, or with a warning of a field, did no better than predicting no change, and those with a gap of over 6 eV were about 1.2 eV off. The work and the dipole are unchecked. About a fifth of the library was added after this comparison: most of its magnets, ordered alloys and semimetals, every crystal of over 24 atoms, and those with Pr, Nd or a noble gas.", "properties": {"valence offset": {"bar": "missed, with a mean error in a change of 0.92 eV, against a bar of 0.35 and 1.76 for predicting no change", "least_change_taken_as_resolved": "0.95 eV"}, "conduction offset": {"bar": "missed, with a mean error in a change of 0.70 eV, against a bar of 0.35 and 1.42 for predicting no change", "least_change_taken_as_resolved": "0.95 eV"}}}, "warnings": ["Only those faces of CaTa₄O₁₁ that have small cells were tried, so it may have one of lower energy.", "Nothing tests how far the two crystals would react in time, or whether this interface could be grown. Other faces, endings or oxygen contents can give very different values."], "caution": "Some of these results are doubtful; see the notes after them.", "substrate": {"formula": "GaN", "space_group": "P6_3mc", "lattice_lengths_A": [3.182, 3.182, 5.183], "face": "(10-10)", "cells_in_the_ending": 1, "outer_planes_before_relaxing": "GaN, GaN at 0.9 Å, GaN at 2.8 Å", "on_the_relaxed_bare_face": "each element's outermost atom lies at a depth of 0.0 Å for N and 0.2 Å for Ga", "hse06_gap_eV": 3.2, "r2scan_rvv10_gap_without_spin_orbit_coupling_eV": 2.32, "spin_orbit_coupling_included": true, "bare_ionisation_energy_eV": 6.54, "bare_electron_affinity_eV": 3.34}, "film": {"formula": "CaTa4O11", "space_group": "P6_322", "lattice_lengths_A": [6.202, 6.202, 12.276], "face": "(10-12)", "cells_in_the_ending": 1, "outer_planes_before_relaxing": "Ta₂O₂, O₆ at 0.6 Å, CaTaO at 1.0 Å, Ta₂O₃ at 1.6 Å", "on_the_relaxed_bare_face": "each element's outermost atom lies at a depth of 0.0 Å for O, 0.7 Å for Ta and 1.2 Å for Ca", "note": "The lattice lengths are the unstrained crystal's, and the bare levels the strained film's.", "hse06_gap_eV": 4.95, "r2scan_rvv10_gap_without_spin_orbit_coupling_eV": 4.12, "spin_orbit_coupling_included": true, "bare_ionisation_energy_eV": 7.91, "bare_electron_affinity_eV": 2.97}, "fit": "1 cell of CaTa₄O₁₁(10-12) on 6 of GaN(10-10), with [1-210] along [1-210], in 99.0 Å² and 328 atoms; the film is strained by +2.6% and −4.7% in the plane and +0.9% along its normal", "values": {"valence_offset_eV": -1.3, "conduction_offset_eV": 0.44, "work_of_separation_J_per_m2": 1.2, "shortest_distance_across_A": 1.93, "interface_dipole_eV": 0.07, "alignment": "straddling (type I), with the lower conduction edge in GaN and the higher valence edge in GaN"}, "standard_errors": {}, "definitions": {"valence_offset_eV": "The film's valence edge less the substrate's.", "conduction_offset_eV": "The film's conduction edge less the substrate's.", "work_of_separation_J_per_m2": "The energy to part the interface into two relaxed slabs, with the film still strained.", "shortest_distance_across_A": "The shortest distance between an atom of the substrate and one of the film.", "interface_dipole_eV": "How far joining raises the film's levels against the substrate's, from where a common vacuum level puts them."}, "search": ["the learned potential PET-MAD, with D3's dispersion, relaxed 32 placings, and has a work of separation of 1.45 J/m² for this one, against its own bare slabs", "GaN ends, before relaxing and in one cell of its face, in GaN, GaN at 0.9 Å, GaN at 2.8 Å", "CaTa₄O₁₁ ends, before relaxing and in one cell of its face, in Ta₂O₂, O₆ at 0.6 Å, CaTaO at 1.0 Å, Ta₂O₃ at 1.6 Å", "CaTa₄O₁₁ is chiral, and the search may have laid it in either hand"], "other_endings": [], "bonding": "shortest distance across 1.93 Å (O–Ga, the film's atom first); contacts within 1.17 times their covalent radii and 0.7 Å of both atoms' shortest: O–Ga 5.1 per nm² at 1.93–2.10 Å, Ta–N 2.0 per nm² at 1.97–2.15 Å, Ca–N 1.0 per nm² at 2.67 Å", "structure": {"cell_A": [[6.365, 0.0, 0.0], [0.0, 15.548, 0.0], [0.0, 0.0, 51.84]], "symbols": "Ga N Ga N Ga N Ga N Ga N Ga N Ga N Ga N Ga N Ga N Ga N Ga N Ga N Ga N Ga N Ga N Ga N Ga N Ga N Ga N Ga N Ga N Ga N Ga N Ga N Ga N Ga N Ga N Ga N Ga N Ga N Ga N Ga N Ga N Ga N Ga N Ga N Ga N Ga N Ga N Ga N Ga N Ga N Ga N Ga N Ga N Ga N Ga N Ga N Ga N Ga N Ga N Ga N Ga N Ga N Ga N Ga N Ga N Ga N Ga N Ga N Ga N Ga N Ga N Ga N Ga N Ga N Ga N Ga N Ga N Ga N Ga N Ga N Ga N Ga N Ga N Ga N Ga N Ga N Ga N Ga N Ga N Ga N Ga N O O Ta Ta O O O O O O Ca Ta O O Ta Ta O O O O Ca Ta O O O O O O Ta Ta O O O O Ta Ta O O O O O O Ca Ta O O Ta Ta O O O O Ca Ta O O O O O O Ta Ta O O O O Ta Ta O O O O O O Ca Ta O O Ta Ta O O O O Ca Ta O O O O O O Ta Ta O O O O Ta Ta O O O O O O Ca Ta O O Ta Ta O O O O Ca Ta O O O O O O Ta Ta O O O O Ta Ta O O O O O O Ca Ta O O Ta Ta O O O O Ca Ta O O O O O O Ta Ta O O", "substrate_atoms": 168, "positions_from_the_learned_potential_A": [[3.18, 5.01, 6.88], [3.18, 3.22, 6.62], [1.59, 2.61, 7.42], [1.59, 0.66, 7.49], [1.59, 5.16, 9.39], [1.59, 3.22, 9.34], [0.0, 2.61, 10.25], [6.36, 0.65, 10.26], [3.18, 5.18, 12.1], [3.18, 3.23, 12.1], [1.59, 2.59, 13.02], [1.59, 0.64, 13.02], [1.59, 5.18, 14.85], [1.59, 3.23, 14.85], [0.0, 2.59, 15.77], [0.0, 0.64, 15.77], [3.18, 5.18, 17.61], [3.18, 3.23, 17.61], [1.59, 2.59, 18.53], [1.59, 0.64, 18.53], [1.57, 5.17, 20.35], [1.62, 3.23, 20.37], [0.02, 2.58, 21.26], [0.03, 0.64, 21.26], [3.21, 5.22, 23.13], [3.28, 3.26, 23.14], [1.66, 2.65, 23.86], [1.65, 0.62, 24.05], [3.18, 10.2, 6.88], [3.18, 8.41, 6.62], [1.59, 7.79, 7.42], [1.59, 5.84, 7.49], [1.59, 10.35, 9.39], [1.59, 8.41, 9.34], [0.0, 7.79, 10.25], [6.36, 5.83, 10.26], [3.18, 10.37, 12.1], [3.18, 8.41, 12.1], [1.59, 7.77, 13.02], [1.59, 5.82, 13.02], [1.59, 10.37, 14.85], [1.59, 8.41, 14.85], [0.0, 7.77, 15.77], [0.0, 5.82, 15.77], [3.18, 10.37, 17.61], [3.18, 8.41, 17.61], [1.59, 7.77, 18.53], [1.59, 5.82, 18.53], [1.57, 10.42, 20.42], [1.56, 8.44, 20.4], [6.31, 7.78, 21.29], [6.36, 5.84, 21.21], [3.16, 10.5, 23.31], [3.09, 8.6, 23.97], [1.38, 7.63, 23.85], [1.59, 5.82, 23.8], [3.18, 15.38, 6.88], [3.18, 13.59, 6.62], [1.59, 12.97, 7.42], [1.59, 11.02, 7.49], [1.59, 15.53, 9.39], [1.59, 13.59, 9.34], [0.0, 12.97, 10.25], [6.36, 11.01, 10.26], [3.18, 15.55, 12.1], [3.18, 13.6, 12.1], [1.59, 12.96, 13.02], [1.59, 11.0, 13.02], [1.59, 15.55, 14.85], [1.59, 13.6, 14.85], [0.0, 12.96, 15.77], [0.0, 11.0, 15.77], [3.18, 15.55, 17.61], [3.18, 13.6, 17.61], [1.59, 12.96, 18.53], [1.59, 11.0, 18.53], [1.61, 15.54, 20.36], [1.6, 13.59, 20.38], [6.35, 12.96, 21.27], [6.34, 11.02, 21.33], [3.3, 0.08, 23.11], [3.2, 13.71, 23.13], [1.59, 12.92, 23.75], [1.55, 11.14, 24.02], [6.36, 5.01, 6.88], [0.0, 3.22, 6.62], [4.78, 2.61, 7.42], [4.77, 0.66, 7.49], [4.77, 5.16, 9.39], [4.77, 3.22, 9.34], [3.18, 2.61, 10.25], [3.18, 0.65, 10.26], [6.36, 5.18, 12.1], [6.36, 3.23, 12.1], [4.77, 2.59, 13.02], [4.77, 0.64, 13.02], [4.77, 5.18, 14.85], [4.77, 3.23, 14.85], [3.18, 2.59, 15.77], [3.18, 0.64, 15.77], [6.36, 5.18, 17.61], [6.36, 3.23, 17.61], [4.77, 2.59, 18.53], [4.77, 0.64, 18.53], [4.8, 5.17, 20.34], [4.8, 3.23, 20.36], [3.23, 2.6, 21.28], [3.19, 0.66, 21.26], [6.36, 5.18, 23.09], [0.04, 3.23, 23.09], [4.87, 2.59, 24.12], [4.82, 0.72, 23.98], [6.36, 10.2, 6.88], [0.0, 8.41, 6.62], [4.78, 7.79, 7.42], [4.77, 5.84, 7.49], [4.77, 10.35, 9.39], [4.77, 8.41, 9.34], [3.18, 7.79, 10.25], [3.18, 5.83, 10.26], [6.36, 10.37, 12.1], [6.36, 8.41, 12.1], [4.77, 7.77, 13.02], [4.77, 5.82, 13.02], [4.77, 10.37, 14.85], [4.77, 8.41, 14.85], [3.18, 7.77, 15.77], [3.18, 5.82, 15.77], [6.36, 10.37, 17.61], [6.36, 8.41, 17.61], [4.77, 7.77, 18.53], [4.77, 5.82, 18.53], [4.76, 10.41, 20.41], [4.74, 8.45, 20.37], [3.16, 7.66, 20.99], [3.19, 5.8, 21.2], [6.28, 10.49, 23.34], [6.24, 8.52, 23.09], [4.78, 7.66, 23.99], [4.79, 5.85, 23.84], [6.36, 15.38, 6.88], [0.0, 13.59, 6.62], [4.78, 12.97, 7.42], [4.77, 11.02, 7.49], [4.77, 15.53, 9.39], [4.77, 13.59, 9.34], [3.18, 12.97, 10.25], [3.18, 11.01, 10.26], [6.36, 15.55, 12.1], [6.36, 13.6, 12.1], [4.77, 12.96, 13.02], [4.77, 11.0, 13.02], [4.77, 15.55, 14.85], [4.77, 13.6, 14.85], [3.18, 12.96, 15.77], [3.18, 11.0, 15.77], [6.36, 15.55, 17.61], [6.36, 13.6, 17.61], [4.77, 12.96, 18.53], [4.77, 11.0, 18.53], [4.79, 0.01, 20.36], [4.77, 13.61, 20.37], [3.2, 12.95, 21.29], [3.17, 10.98, 21.35], [6.34, 0.08, 23.13], [0.01, 13.71, 23.11], [4.8, 13.1, 24.05], [4.69, 11.22, 24.12], [1.15, 9.1, 45.22], [4.89, 3.28, 45.0], [2.71, 8.35, 44.62], [1.81, 0.46, 44.64], [5.56, 13.97, 44.65], [3.52, 1.03, 45.05], [6.31, 11.25, 44.74], [5.95, 5.89, 44.69], [0.14, 1.16, 45.09], [4.52, 8.87, 45.02], [3.91, 4.95, 44.02], [0.51, 12.89, 44.06], [1.96, 14.16, 44.64], [2.36, 6.57, 44.41], [5.96, 9.52, 43.88], [5.02, 1.86, 43.96], [2.72, 8.9, 42.92], [1.8, 1.01, 42.94], [2.37, 12.06, 43.31], [1.72, 4.4, 43.17], [3.98, 13.85, 42.92], [0.54, 5.99, 43.19], [4.71, 10.38, 42.66], [6.25, 2.58, 42.55], [6.13, 12.97, 42.34], [0.09, 7.92, 42.94], [3.78, 2.93, 42.65], [5.39, 5.23, 42.27], [1.84, 2.82, 42.02], [2.72, 10.68, 42.04], [4.5, 0.43, 42.2], [0.73, 10.29, 42.23], [3.94, 11.93, 41.11], [1.32, 6.17, 41.02], [5.94, 11.5, 41.0], [5.04, 3.75, 41.03], [2.36, 1.57, 40.63], [0.73, 3.54, 40.57], [3.26, 14.28, 40.64], [2.89, 9.46, 40.5], [3.14, 4.13, 40.65], [1.54, 11.8, 40.57], [0.8, 8.21, 40.19], [3.98, 0.52, 40.32], [4.99, 2.15, 40.01], [5.55, 10.06, 39.84], [2.92, 12.73, 39.54], [1.72, 4.96, 39.54], [5.66, 12.74, 39.54], [5.4, 4.96, 39.54], [5.55, 15.41, 39.23], [4.99, 7.77, 39.06], [0.75, 1.62, 38.87], [3.95, 9.4, 38.87], [1.54, 13.59, 38.5], [3.15, 5.79, 38.48], [2.93, 0.56, 38.49], [3.31, 11.18, 38.48], [0.75, 6.38, 38.47], [2.31, 8.49, 38.28], [5.09, 6.14, 38.04], [5.95, 13.92, 38.04], [1.37, 3.75, 38.04], [3.93, 13.55, 37.93], [0.75, 15.29, 37.07], [4.55, 9.54, 36.96], [2.76, 14.92, 36.95], [1.9, 7.15, 36.95], [5.49, 4.8, 36.71], [3.93, 6.91, 36.53], [0.12, 2.11, 36.52], [6.11, 12.73, 36.51], [6.33, 7.5, 36.51], [4.72, 15.26, 36.49], [3.93, 11.67, 36.12], [0.77, 3.89, 36.12], [1.8, 5.52, 35.93], [2.37, 13.43, 35.76], [6.1, 0.56, 35.46], [4.91, 8.33, 35.46], [2.48, 0.56, 35.46], [2.22, 8.33, 35.46], [2.36, 3.24, 35.15], [1.81, 11.14, 34.98], [3.93, 5.0, 34.79], [0.77, 12.77, 34.79], [4.72, 1.41, 34.42], [6.33, 9.16, 34.4], [6.11, 3.93, 34.4], [0.12, 14.55, 34.39], [3.93, 9.75, 34.39], [5.49, 11.86, 34.2], [1.9, 9.51, 33.96], [2.76, 1.74, 33.96], [4.55, 7.12, 33.95], [0.75, 1.38, 33.85], [3.93, 3.11, 32.99], [1.37, 12.92, 32.88], [5.95, 2.74, 32.87], [5.09, 10.53, 32.87], [2.31, 8.17, 32.63], [0.75, 10.28, 32.45], [3.31, 5.49, 32.44], [2.93, 0.56, 32.43], [3.15, 10.88, 32.43], [1.53, 3.08, 32.41], [0.74, 15.04, 32.04], [3.95, 7.26, 32.04], [4.99, 8.89, 31.85], [5.55, 1.26, 31.68], [2.92, 3.93, 31.38], [1.72, 11.7, 31.38], [5.66, 3.93, 31.38], [5.4, 11.71, 31.38], [5.55, 6.61, 31.07], [4.97, 14.48, 31.01], [0.79, 8.4, 30.75], [3.97, 0.58, 30.7], [1.53, 4.8, 30.36], [3.15, 12.57, 30.28], [2.93, 7.22, 30.3], [3.28, 2.37, 30.31], [0.77, 13.14, 30.31], [2.32, 15.29, 29.94], [5.06, 12.92, 29.9], [5.94, 5.14, 29.92], [1.36, 10.46, 29.97], [3.96, 4.71, 29.78], [0.76, 6.39, 28.85], [4.7, 0.73, 28.92], [2.74, 5.96, 28.81], [1.88, 13.8, 28.76], [5.51, 11.52, 28.65], [3.91, 13.81, 28.33], [0.23, 8.75, 28.33], [6.06, 3.71, 28.45], [6.31, 14.19, 28.38], [4.77, 6.36, 28.28], [3.97, 2.79, 28.01], [0.74, 10.63, 27.93], [1.93, 12.13, 27.86], [2.27, 4.36, 27.74], [6.12, 7.28, 27.24], [4.99, 15.15, 27.25], [2.59, 7.09, 27.28], [1.9, 14.46, 26.77], [2.69, 9.95, 27.11], [1.71, 2.72, 25.79], [4.22, 11.71, 26.7], [0.5, 3.91, 26.76], [4.74, 7.98, 26.05], [0.07, 0.82, 26.79], [6.24, 10.69, 26.37], [0.29, 5.67, 26.31], [3.54, 0.92, 26.69], [5.32, 3.26, 25.87], [1.79, 0.59, 26.01], [2.81, 8.48, 26.06], [4.87, 13.86, 25.83], [0.95, 8.14, 25.7]], "relaxed_positions_A": [[3.18, 5.01, 6.88], [3.18, 3.22, 6.62], [1.59, 2.61, 7.42], [1.59, 0.66, 7.49], [1.59, 5.16, 9.39], [1.59, 3.22, 9.34], [0.0, 2.61, 10.25], [6.36, 0.65, 10.26], [3.18, 5.18, 12.1], [3.18, 3.23, 12.1], [1.59, 2.59, 13.02], [1.59, 0.64, 13.02], [1.59, 5.18, 14.85], [1.59, 3.23, 14.85], [0.0, 2.59, 15.77], [0.0, 0.64, 15.77], [3.18, 5.18, 17.61], [3.18, 3.23, 17.61], [1.59, 2.59, 18.53], [1.59, 0.64, 18.53], [1.57, 5.17, 20.36], [1.62, 3.23, 20.37], [0.02, 2.58, 21.26], [0.03, 0.64, 21.26], [3.21, 5.2, 23.15], [3.28, 3.24, 23.14], [1.66, 2.63, 23.86], [1.65, 0.61, 24.04], [3.18, 10.2, 6.88], [3.18, 8.41, 6.62], [1.59, 7.79, 7.42], [1.59, 5.84, 7.49], [1.59, 10.35, 9.39], [1.59, 8.41, 9.34], [0.0, 7.79, 10.25], [6.36, 5.83, 10.26], [3.18, 10.37, 12.1], [3.18, 8.41, 12.1], [1.59, 7.77, 13.02], [1.59, 5.82, 13.02], [1.59, 10.37, 14.85], [1.59, 8.41, 14.85], [0.0, 7.77, 15.77], [0.0, 5.82, 15.77], [3.18, 10.37, 17.61], [3.18, 8.41, 17.61], [1.59, 7.77, 18.53], [1.59, 5.82, 18.53], [1.56, 10.41, 20.42], [1.56, 8.44, 20.39], [6.31, 7.77, 21.28], [6.36, 5.83, 21.22], [3.16, 10.48, 23.31], [3.08, 8.57, 23.91], [1.37, 7.61, 23.84], [1.59, 5.79, 23.83], [3.18, 15.38, 6.88], [3.18, 13.59, 6.62], [1.59, 12.97, 7.42], [1.59, 11.02, 7.49], [1.59, 15.53, 9.39], [1.59, 13.59, 9.34], [0.0, 12.97, 10.25], [6.36, 11.01, 10.26], [3.18, 15.55, 12.1], [3.18, 13.6, 12.1], [1.59, 12.96, 13.02], [1.59, 11.0, 13.02], [1.59, 15.55, 14.85], [1.59, 13.6, 14.85], [0.0, 12.96, 15.77], [0.0, 11.0, 15.77], [3.18, 15.55, 17.61], [3.18, 13.6, 17.61], [1.59, 12.96, 18.53], [1.59, 11.0, 18.53], [1.61, 15.54, 20.36], [1.6, 13.58, 20.38], [6.36, 12.95, 21.27], [6.33, 11.02, 21.33], [3.31, 0.06, 23.11], [3.2, 13.69, 23.13], [1.59, 12.92, 23.78], [1.55, 11.13, 24.02], [6.36, 5.01, 6.88], [0.0, 3.22, 6.62], [4.78, 2.61, 7.42], [4.77, 0.66, 7.49], [4.77, 5.16, 9.39], [4.77, 3.22, 9.34], [3.18, 2.61, 10.25], [3.18, 0.65, 10.26], [6.36, 5.18, 12.1], [6.36, 3.23, 12.1], [4.77, 2.59, 13.02], [4.77, 0.64, 13.02], [4.77, 5.18, 14.85], [4.77, 3.23, 14.85], [3.18, 2.59, 15.77], [3.18, 0.64, 15.77], [6.36, 5.18, 17.61], [6.36, 3.23, 17.61], [4.77, 2.59, 18.53], [4.77, 0.64, 18.53], [4.79, 5.17, 20.35], [4.8, 3.23, 20.36], [3.23, 2.6, 21.28], [3.19, 0.65, 21.26], [6.35, 5.16, 23.1], [0.05, 3.21, 23.09], [4.87, 2.58, 24.11], [4.82, 0.71, 24.0], [6.36, 10.2, 6.88], [0.0, 8.41, 6.62], [4.78, 7.79, 7.42], [4.77, 5.84, 7.49], [4.77, 10.35, 9.39], [4.77, 8.41, 9.34], [3.18, 7.79, 10.25], [3.18, 5.83, 10.26], [6.36, 10.37, 12.1], [6.36, 8.41, 12.1], [4.77, 7.77, 13.02], [4.77, 5.82, 13.02], [4.77, 10.37, 14.85], [4.77, 8.41, 14.85], [3.18, 7.77, 15.77], [3.18, 5.82, 15.77], [6.36, 10.37, 17.61], [6.36, 8.41, 17.61], [4.77, 7.77, 18.53], [4.77, 5.82, 18.53], [4.76, 10.41, 20.4], [4.74, 8.44, 20.37], [3.15, 7.67, 21.04], [3.19, 5.8, 21.21], [6.27, 10.47, 23.34], [6.24, 8.51, 23.08], [4.78, 7.64, 23.97], [4.79, 5.83, 23.88], [6.36, 15.38, 6.88], [0.0, 13.59, 6.62], [4.78, 12.97, 7.42], [4.77, 11.02, 7.49], [4.77, 15.53, 9.39], [4.77, 13.59, 9.34], [3.18, 12.97, 10.25], [3.18, 11.01, 10.26], [6.36, 15.55, 12.1], [6.36, 13.6, 12.1], [4.77, 12.96, 13.02], [4.77, 11.0, 13.02], [4.77, 15.55, 14.85], [4.77, 13.6, 14.85], [3.18, 12.96, 15.77], [3.18, 11.0, 15.77], [6.36, 15.55, 17.61], [6.36, 13.6, 17.61], [4.77, 12.96, 18.53], [4.77, 11.0, 18.53], [4.79, 0.01, 20.36], [4.77, 13.6, 20.37], [3.2, 12.94, 21.29], [3.17, 10.97, 21.34], [6.33, 0.07, 23.13], [0.01, 13.69, 23.11], [4.81, 13.07, 24.04], [4.69, 11.19, 24.13], [1.15, 9.12, 45.21], [4.9, 3.3, 44.99], [2.72, 8.37, 44.61], [1.82, 0.48, 44.63], [5.57, 13.99, 44.64], [3.52, 1.05, 45.04], [6.32, 11.27, 44.73], [5.96, 5.91, 44.68], [0.14, 1.18, 45.08], [4.53, 8.89, 45.01], [3.92, 4.97, 44.01], [0.52, 12.91, 44.05], [1.97, 14.18, 44.62], [2.37, 6.59, 44.39], [5.97, 9.54, 43.87], [5.02, 1.88, 43.95], [2.73, 8.91, 42.91], [1.81, 1.03, 42.93], [2.37, 12.07, 43.3], [1.72, 4.42, 43.16], [3.98, 13.87, 42.9], [0.54, 6.01, 43.18], [4.72, 10.39, 42.65], [6.25, 2.6, 42.54], [6.13, 12.99, 42.33], [0.09, 7.93, 42.93], [3.78, 2.94, 42.64], [5.39, 5.24, 42.26], [1.84, 2.84, 42.01], [2.72, 10.7, 42.03], [4.51, 0.45, 42.19], [0.73, 10.31, 42.21], [3.94, 11.95, 41.1], [1.33, 6.18, 41.01], [5.94, 11.52, 40.99], [5.05, 3.77, 41.02], [2.37, 1.59, 40.62], [0.73, 3.55, 40.56], [3.26, 14.29, 40.63], [2.89, 9.47, 40.48], [3.14, 4.15, 40.64], [1.54, 11.82, 40.56], [0.81, 8.22, 40.18], [3.98, 0.54, 40.31], [4.99, 2.17, 40.0], [5.55, 10.08, 39.83], [2.93, 12.75, 39.52], [1.73, 4.98, 39.53], [5.67, 12.75, 39.53], [5.4, 4.98, 39.53], [5.55, 15.43, 39.22], [4.99, 7.79, 39.05], [0.75, 1.64, 38.86], [3.96, 9.41, 38.86], [1.54, 13.61, 38.49], [3.15, 5.8, 38.47], [2.93, 0.58, 38.47], [3.31, 11.19, 38.46], [0.76, 6.4, 38.45], [2.31, 8.51, 38.27], [5.09, 6.15, 38.03], [5.95, 13.94, 38.03], [1.37, 3.76, 38.02], [3.94, 13.57, 37.91], [0.75, 15.3, 37.05], [4.55, 9.56, 36.95], [2.77, 14.94, 36.94], [1.91, 7.17, 36.94], [5.5, 4.82, 36.7], [3.94, 6.93, 36.52], [0.13, 2.13, 36.51], [6.11, 12.75, 36.5], [6.33, 7.52, 36.5], [4.72, 15.27, 36.48], [3.93, 11.69, 36.11], [0.78, 3.91, 36.11], [1.81, 5.54, 35.92], [2.37, 13.45, 35.75], [6.11, 0.58, 35.44], [4.91, 8.35, 35.45], [2.48, 0.58, 35.45], [2.22, 8.35, 35.45], [2.37, 3.25, 35.14], [1.81, 11.16, 34.97], [3.93, 5.01, 34.78], [0.78, 12.78, 34.78], [4.72, 1.43, 34.41], [6.34, 9.18, 34.39], [6.11, 3.95, 34.39], [0.13, 14.56, 34.38], [3.94, 9.77, 34.37], [5.5, 11.88, 34.19], [1.91, 9.53, 33.95], [2.77, 1.76, 33.95], [4.56, 7.14, 33.94], [0.75, 1.39, 33.83], [3.94, 3.13, 32.97], [1.37, 12.93, 32.87], [5.95, 2.76, 32.86], [5.09, 10.54, 32.86], [2.31, 8.19, 32.62], [0.76, 10.3, 32.44], [3.31, 5.5, 32.43], [2.93, 0.57, 32.42], [3.15, 10.89, 32.42], [1.54, 3.1, 32.4], [0.75, 15.06, 32.03], [3.96, 7.28, 32.03], [4.99, 8.91, 31.84], [5.55, 1.27, 31.67], [2.93, 3.95, 31.36], [1.73, 11.72, 31.36], [5.67, 3.95, 31.37], [5.4, 11.72, 31.37], [5.55, 6.62, 31.06], [4.96, 14.48, 31.01], [0.8, 8.41, 30.73], [3.98, 0.59, 30.68], [1.53, 4.82, 30.35], [3.15, 12.59, 30.26], [2.95, 7.23, 30.29], [3.28, 2.38, 30.31], [0.77, 13.16, 30.31], [2.33, 15.3, 29.92], [5.07, 12.94, 29.88], [5.95, 5.16, 29.9], [1.37, 10.47, 29.96], [3.97, 4.71, 29.76], [0.77, 6.41, 28.84], [4.73, 0.73, 28.91], [2.75, 5.96, 28.8], [1.89, 13.81, 28.76], [5.51, 11.5, 28.66], [3.91, 13.8, 28.31], [0.22, 8.76, 28.32], [6.08, 3.72, 28.45], [6.3, 14.17, 28.4], [4.77, 6.36, 28.28], [3.99, 2.8, 28.01], [0.74, 10.63, 27.92], [1.93, 12.13, 27.87], [2.28, 4.38, 27.73], [6.13, 7.28, 27.21], [5.0, 15.15, 27.24], [2.59, 7.12, 27.29], [1.88, 14.46, 26.78], [2.68, 9.95, 27.08], [1.73, 2.7, 25.79], [4.21, 11.72, 26.7], [0.51, 3.91, 26.75], [4.74, 8.0, 26.04], [0.08, 0.83, 26.79], [6.24, 10.73, 26.37], [0.28, 5.67, 26.3], [3.55, 0.91, 26.69], [5.33, 3.26, 25.85], [1.8, 0.59, 26.0], [2.82, 8.48, 26.04], [4.89, 13.86, 25.82], [0.95, 8.14, 25.69]], "largest_force_eV_per_A": 0.02}, "notes_on_the_results": {"warnings": ["In the slab of CaTa₄O₁₁, the elements' potentials have shifted from the bulk's by amounts that differ by 0.28 eV, and their mean places its edges.", "Alone, the slab of CaTa₄O₁₁ has rearranged, moving an atom of O by 2.1 Å. Its bare levels are that slab's, and the work is measured against it.", "The joined cell is the search's own, and wasn't started again from the lower bare film, so it may not be the lowest. A lower one would have a higher work, and could have another line-up and dipole.", "The comparison with measurements had each search's own bare slabs and joined cell, so it doesn't test a work that is found this way."]}, "run_times": ["structure search with the learned potential PET-MAD and D3 (328 atoms): 1,241 s on 16 vCPUs (AMD EPYC).", "r²SCAN+rVV10 potentials and edges of a bulk crystal in our DFT code, 2 runs (4 to 32 atoms): 6 to 14 s each on 16 vCPUs (AMD EPYC, Intel Xeon).", "HSE06 band edges of a bulk crystal in our DFT code (4 atoms): 9 s on 16 vCPUs (Intel Xeon).", "HSE06 band edges of a bulk crystal in our DFT code (32 atoms): 20 s on 60 vCPUs (AMD EPYC).", "r²SCAN+rVV10 relaxation of a slab in our DFT code (328 atoms): 969 s on 60 vCPUs (AMD EPYC).", "r²SCAN+rVV10 single point of a slab in our DFT code (328 atoms): 265 s on 60 vCPUs (AMD EPYC).", "r²SCAN+rVV10 relaxation of a slab in our DFT code, 2 runs (160 to 168 atoms): 217 to 307 s each on 16 vCPUs (AMD EPYC).", "r²SCAN+rVV10 single point of a slab in our DFT code, 2 runs (160 to 168 atoms): 107 to 133 s each on 16 vCPUs (AMD EPYC).", "r²SCAN+rVV10 relaxation of the film that starts from the table's slab in our DFT code (160 atoms): 1,119 s on 16 vCPUs (Intel Xeon).", "r²SCAN+rVV10 single point of the film that starts from the table's slab in our DFT code (160 atoms): 377 s on 16 vCPUs (Intel Xeon).", "HSE06 band edges of GaN, at listed points and over the zone, in our DFT code (4 atoms): 8 s on 16 vCPUs (AMD EPYC).", "HSE06 band edges of CaTa₄O₁₁, at listed points and over the zone, in our DFT code (32 atoms): 94 s on 16 vCPUs (AMD EPYC)."]}